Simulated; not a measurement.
{"property": "how strain changes a point defect's energies", "host": "silicon", "formula": "Si", "defect": "Bi on a site of Si paired with In on a site of Si", "symbol": "Bi_Si–In_Si", "method": "Plane-wave PAW DFT, in a supercell of 256 sites with one k-point away from Γ, Gaussian smearing of 0.01 eV and no symmetry, at 0 K and without vibrations, dispersion or spin–orbit coupling. Each charge starts from its own lowest site, structure and spin, which a search of many sites, rebonded shapes and random moves had found in r²SCAN and HSE06, without strain and with an older build. HSE06 relaxed the atoms to 0.005 eV/Å without strain, and to 0.01 at each strain of the series. DD-r²SCAN and r²SCAN each moved the atoms again, without strain. Each method has its own lattice and elastic constants, and its cutoff's middle is 390 eV in HSE06, 450 eV in DD-r²SCAN and 450 eV in r²SCAN. DD-r²SCAN is a dielectric-dependent global hybrid on r²SCAN, whose 8.5% of exact exchange is the inverse of r²SCAN's optical permittivity. G₀W₀ gives only the slope of the host's gap, on r²SCAN's orbitals and lattice and among 6×6×6 k-points, and warned that its gap or screening isn't converged. Each relaxed cell was searched for lower electronic states. A strained one starts from the unstrained structure and magnetic order, so another form may come lower under strain. Dipoles come from the stress less the perfect supercell's, averaged over the defect's own symmetry.", "known_error": "Against measurements, and as a share of their mean size, HSE06 missed the volumes of 12 dopants in Si, Ge, GaAs and diamond by 20% on average, the pressure shifts of 16 levels in Si, Ge, GaAs and InP by 19%, and the traceless dipoles of 6 defects in Si and diamond by 26%, with every clear sign right. Most of those levels' shifts are largely the band's own. No other host was checked, and so no oxide or nitride.", "definitions": "Strain and stress are positive in tension. The conventional cell's a lies along x and its b in the plane of x and y, and tensors are listed as xx, yy, zz, yz, xz and xy. The elastic dipole is minus the formation energy's slope in the strain, with the atoms' chemical potentials fixed. The relaxation volume is that energy's slope in the pressure, where 1 Å³ is 6.24 meV/GPa. It's the crystal's change of volume at a fixed number of sites. An atom's listed neighbours are only its nearest, and may leave out bonds that are over about a tenth longer. Under biaxial strain the crystal is a film on the named plane with a free face, and under uniaxial stress a bar along the named direction with free sides, both by linear elasticity. Slopes are for the printed orientation under each equivalent plane or direction. The series takes at each sign the one that lowers the energy most, as if the defect could turn.", "notes": [], "host_crystal": {"space_group": "Fd-3m", "a_b_c_Å": {"HSE06": [5.439, 5.439, 5.439], "DD-r²SCAN": [5.438, 5.438, 5.438], "r²SCAN": [5.444, 5.444, 5.444]}, "volume_per_atom_Å3": {"HSE06": 20.11, "DD-r²SCAN": 20.1, "r²SCAN": 20.17}, "bulk_modulus_GPa": {"HSE06": 98, "DD-r²SCAN": 99, "r²SCAN": 97}, "elastic_constants_in_HSE06_GPa": {"C11": 169, "C12": 63, "C44": 81}, "band_gap_eV": {"HSE06": 1.14, "DD-r²SCAN": 1.13, "r²SCAN": 0.77}, "gap_under_pressure_meV_per_GPa": {"HSE06": -17.8, "DD-r²SCAN": -17.0, "r²SCAN": -17.7, "G₀W₀": -15.4}}, "states": [{"charge": 0, "net_spin_μB": 0, "structure_in_HSE06": {"point_group_within_0.04_Å": "3m", "in_words": "One In has 3 Si at 2.49 Å and 1 Bi at 2.79 Å, and lies 0.42 Å from a site of Si, which in the perfect crystal has 4 neighbours at a mean 2.35 Å. One Bi has 3 Si at 2.60 Å and 1 In at 2.79 Å, and lies on a site of Si, which in the perfect crystal has 4 neighbours at a mean 2.35 Å.", "nearest_atoms_Å": ["Bi -0.81 0.81 0.81", "In 0.81 -0.81 -0.81", "Si -0.93 -2.07 -2.07", "Si 2.07 0.93 -2.07", "Si 2.07 -2.07 0.93", "Si 0.69 2.31 2.31", "Si -2.31 2.31 -0.69", "Si -2.31 -0.69 2.31"]}, "Bader_charges_and_volumes_in_HSE06": "In +0.31 e and 23.0 Å³; Bi -0.27 e and 32.0 Å³", "elastic_dipole_eV": {"HSE06": [15.8, 15.8, 15.8, -0.5, 0.5, 0.5], "DD-r²SCAN": [16.0, 16.0, 16.0, -0.5, 0.5, 0.5], "r²SCAN": [15.8, 15.8, 15.8, -0.5, 0.5, 0.5]}, "relaxation_volume_Å3": {"HSE06": 25.8, "DD-r²SCAN": 25.9, "r²SCAN": 26.2}, "slopes_of_the_formation_energy": {"meV_per_%_of_biaxial_strain": {"(0 0 1), (0 1 0), (1 0 0)": {"HSE06": -199, "DD-r²SCAN": -203, "r²SCAN": -201}}, "meV_per_%_of_strain_under_uniaxial_stress": {"[1 1 0], [1 0 1], [0 1 -1]": {"HSE06": -99, "DD-r²SCAN": -100, "r²SCAN": -100}, "[1 -1 0], [1 0 -1], [0 1 1]": {"HSE06": -87, "DD-r²SCAN": -89, "r²SCAN": -88}}}}], "agreement_of_the_methods": "Each of the defect's volumes and slopes has 3 methods. Of the 4 that aren't close to zero, they agree on every sign, and their range is a median 2% of the largest size. With r²SCAN in a supercell of 512 sites with its own shape and k-point, the relaxation volume of the charge 0 is 26.2 Å³ against 26.2, which differs by 0% of the host's volume per atom. Its dipole's components change by up to 0.0 eV and its principal values by 0.0, of at most 16.4.", "series_in_HSE06": {"hydrostatic_pressure": {"volume_change_%": [-1.5, 0.0, 1.5], "pressure_GPa": [1.52, 0.0, -1.42], "band_gap_eV": [1.109, 1.136, 1.162], "charge_0": {"change_in_formation_energy_meV": [240, 0, -234], "mean_distance_from_In_to_its_3_nearest_Si_Å": [2.481, 2.492, 2.502], "mean_distance_from_Bi_to_its_3_nearest_Si_Å": [2.586, 2.596, 2.607]}}, "biaxial_strain_on_(0 0 1)_unless_another_is_named": {"strain_%": [-2.0, -1.0, 0.0, 1.0, 2.0], "stress_GPa": [-3.92, -1.9, 0.0, 1.8, 3.49], "volume_change_per_unit_strain": 1.26, "band_gap_eV": [0.89, 1.015, 1.136, 0.965, 0.799], "charge_0": {"change_in_formation_energy_meV": [395, 198, 0, -200, -400], "mean_distance_from_In_to_its_3_nearest_Si_Å": [2.475, 2.483, 2.492, 2.5, 2.509], "mean_distance_from_Bi_to_its_3_nearest_Si_Å": [2.579, 2.587, 2.596, 2.605, 2.615]}}, "uniaxial_stress_along_[1 1 0]_unless_another_is_named": {"strain_%": [-1.0, 0.0, 1.0], "stress_GPa": [-1.76, 0.0, 1.7], "volume_change_per_unit_strain": 0.59, "band_gap_eV": [1.027, 1.136, 1.048], "charge_0": {"direction": ["[1 -1 0]", null, "[1 1 0]"], "change_in_formation_energy_meV": [86, 0, -99], "mean_distance_from_In_to_its_3_nearest_Si_Å": [2.489, 2.492, 2.497], "mean_distance_from_Bi_to_its_3_nearest_Si_Å": [2.593, 2.596, 2.602]}}}, "run_times": ["HSE06 relaxation and search for lower states of the perfect supercell, in the DFT code (256 atoms): 30 s on one H200.", "HSE06 relaxation and search for lower states, in the DFT code (256 atoms): 38 s on one H100.", "HSE06 relaxations and searches for lower states under strain of the perfect supercell, in the DFT code, 2 runs (256 atoms): 59 to 105 s each on one H100.", "HSE06 relaxations and searches for lower states under strain of the perfect supercell, in the DFT code, 2 runs (256 atoms): 61 to 65 s each on one H200.", "HSE06 relaxations and searches for lower states under strain, in the DFT code (256 atoms): 247 s on one H100.", "DD-r²SCAN relaxation and search for lower states of the perfect supercell, in the DFT code (256 atoms): 47 s on one H200.", "DD-r²SCAN relaxation and search for lower states, in the DFT code (256 atoms): 52 s on one H100.", "r²SCAN relaxation and search for lower states of the perfect supercell, in the DFT code (256 atoms): 158 s on 16 vCPUs (AMD EPYC).", "r²SCAN relaxation and search for lower states, in the DFT code (256 atoms): 389 s on 16 vCPUs (AMD EPYC 9755).", "r²SCAN relaxation and search for lower states of the perfect supercell, in the DFT code (512 atoms): 308 s on 32 vCPUs (AMD EPYC).", "r²SCAN relaxation and search for lower states, in the DFT code (512 atoms): 560 s on 32 vCPUs (AMD EPYC 9755)."]}